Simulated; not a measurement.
{"material": "Pmmn Ag₃Sn(100) on R-3m Ba₃Nb₂O₈(0001)", "family": "metals on semiconductors and insulators", "design": {"substrate": "Ba3Nb2O8", "film": "Ag3Sn", "fit": 1}, "method": "One abrupt interface between two stoichiometric slabs in vacuum, at 0 K, with the film strained to the substrate. Indices are on the axes of each space group's standard setting. Each crystal was relaxed beforehand in r²SCAN+rVV10 in VASP. The learned potential PET-MAD ranked its faces and endings, and with D3 chose the arrangement, and but for magnetic metals and some other magnets set the film's thinning and inner displacements and each slab's far face, which DFT holds as they are. r²SCAN+rVV10 in our DFT code (PAW, 480 eV, dipole correction) relaxed up to 6 Å on each side of the interface, and the same atoms of each slab alone, for up to three pairs of endings. The values are those of the pair with the highest work of separation less the cost of its two cuts, which is the potential's less what the bare slabs gain in DFT. Band edges are those of the unstrained bulk crystals in HSE06, plus any spin–orbit shift from r²SCAN in VASP, lined up by the atoms' potentials in each slab's middle, and followed to the interface along any field there.", "check_against_measurements": {"summary": "The barriers were compared with published measurements on 249 pairs, whatever face was measured and with a pair's two barriers related by its measured gap, and were 0.45 eV off for electrons and 0.53 for holes (root mean square), with the largest misses on wide gaps. Their differences between two substrates under one metal beat predicting none, though for electrons only narrowly without the gaps of over 5 eV, but those between two metals on one substrate didn't: they were 0.44 eV off against 0.38, though 70% of those measured at 0.2 eV or more had the right sign. The works were compared with those of 62 pairs, mostly from liquid drops on ceramics or glass and then raised by 28% (the median by which the solid metals' calculated surface energies exceed their liquids' measured surface tensions), and were 0.76 J/m² too high on average, most of all on nitrides, SiC and diamond, and their differences were worse than predicting none (1.04 against 0.54 J/m²). The dipole is unchecked. Where two metals' barriers were calculated to differ by 0.65 eV or more, the measured difference was typically a third of that, so a ranking of metals is the calculation's, and may not hold in real contacts. The 25 electron barriers that were calculated at 0.6 eV or less, with 1.5 eV or more for holes, were 0.5 eV too low on average. About a fifth of the library was added after this comparison: most of its magnets, ordered alloys and semimetals, every crystal of over 24 atoms, and those with Pr, Nd or a noble gas. Eleven electron barriers with those metals, seven of them Cr's, were then 0.77 eV off, or 0.43 without Cr on BN, which was 2.2 eV too low. Three more were stopped unfinished.", "properties": {"electron barrier": {"bar": "missed, with an error in a change of substrate of 0.63 eV, against a bar of 0.40 and 1.31 for predicting no change", "least_change_taken_as_resolved": "0.65 eV"}, "hole barrier": {"bar": "missed, with an error in a change of substrate of 0.80 eV, against a bar of 0.40 and 1.71 for predicting no change", "least_change_taken_as_resolved": "0.8 eV"}}, "failed": {"a barrier's change between two metals on one substrate": "an error of 0.44 eV, against a bar of 0.40 and 0.38 for predicting no change", "work of separation": "an error in a change of 1.04 J/m², against a bar of 0.45 and 0.54 for predicting no change"}}, "warnings": ["Nothing tests how far the two crystals would react in time, or whether this interface could be grown. Other faces, endings or oxygen contents can give very different values."], "caution": "Some of these results are doubtful; see the notes after them.", "substrate": {"formula": "Ba3Nb2O8", "space_group": "R-3m", "lattice_lengths_A": [6.006, 6.006, 21.349], "face": "(0001)", "cells_in_the_ending": 1, "outer_planes_before_relaxing": "Ba, O₃ at 0.7 Å, Nb at 1.3 Å, O at 2.6 Å", "on_the_relaxed_bare_face": "each element's outermost atom lies at a depth of 0.0 Å for Ba, 0.4 Å for O and 1.2 Å for Nb", "hse06_gap_eV": 6.19, "r2scan_rvv10_gap_without_spin_orbit_coupling_eV": 5.24, "spin_orbit_coupling_included": true, "bare_ionisation_energy_eV": 5.44, "bare_electron_affinity_eV": -0.75}, "film": {"formula": "Ag3Sn", "space_group": "Pmmn", "lattice_lengths_A": [4.764, 6.022, 5.165], "face": "(100)", "cells_in_the_ending": 1, "outer_planes_before_relaxing": "Ag₃Sn, Ag₃Sn at 2.4 Å", "on_the_relaxed_bare_face": "each element's outermost atom lies at a depth of 0.0 Å for Sn and 0.1 Å for Ag", "note": "The lattice lengths are the unstrained crystal's, and the bare levels the strained film's.", "bare_work_function_eV": 4.55}, "fit": "2 cells of Ag₃Sn(100) on 2 of Ba₃Nb₂O₈(0001), with [010] along [1-210], in 62.5 Å² and 118 atoms; the film is strained by +0.7% and −0.3% in the plane and +0.0% along its normal", "values": {"electron_barrier_eV": 2.8, "hole_barrier_eV": 3.39, "work_of_separation_J_per_m2": 0.49, "shortest_distance_across_A": 2.16, "interface_dipole_eV": 2.49}, "standard_errors": {}, "definitions": {"electron_barrier_eV": "The substrate's conduction edge less the Fermi level.", "hole_barrier_eV": "The Fermi level less the substrate's valence edge.", "work_of_separation_J_per_m2": "The energy to part the interface into two relaxed slabs, with the film still strained.", "shortest_distance_across_A": "The shortest distance between an atom of the substrate and one of the film.", "interface_dipole_eV": "How far joining raises the film's levels against the substrate's, from where a common vacuum level puts them."}, "search": ["the learned potential PET-MAD, with D3's dispersion, relaxed 32 placings, and has a work of separation of 0.53 J/m² for this one", "Ba₃Nb₂O₈ ends, before relaxing and in one cell of its face, in Ba, O₃ at 0.7 Å, Nb at 1.3 Å, O at 2.6 Å", "Ag₃Sn ends, before relaxing and in one cell of its face, in Ag₃Sn, Ag₃Sn at 2.4 Å"], "other_endings": [], "bonding": "shortest distance across 2.16 Å (Sn–O, the film's atom first); contacts within 1.17 times their covalent radii and 0.7 Å of both atoms' shortest: Sn–O 1.6 per nm² at 2.16 Å, Ag–Ba 4.8 per nm² at 3.24–4.02 Å", "structure": {"cell_A": [[6.006, 0.0, 0.0], [0.0, 10.403, 0.0], [0.0, 0.0, 46.08]], "symbols": "Ba O O O Nb O Ba O Nb O O O Ba Ba O O O Nb O Ba O Nb O O O Ba Ba O O O Nb O Ba O Nb O O O Ba Ba O O O Nb O Ba O Nb O O O Ba Ba O O O Nb O Ba O Nb O O O Ba Ba O O O Nb O Ba O Nb O O O Ba Ag Ag Ag Sn Ag Ag Ag Sn Ag Ag Ag Sn Ag Ag Ag Sn Ag Ag Ag Sn Ag Ag Ag Sn Ag Ag Ag Sn Ag Ag Ag Sn Ag Ag Ag Sn Ag Ag Ag Sn", "substrate_atoms": 78, "positions_from_the_learned_potential_A": [[3.0, 5.2, 6.76], [4.67, 2.22, 7.36], [1.75, 2.94, 7.37], [5.59, 5.25, 7.34], [3.0, 1.73, 7.98], [3.01, 5.19, 9.2], [6.0, 3.48, 9.41], [3.01, 1.7, 9.82], [3.0, 5.2, 11.04], [1.5, 4.33, 11.66], [4.51, 4.33, 11.66], [0.0, 1.74, 11.66], [3.0, 1.73, 12.36], [6.01, 3.47, 13.75], [1.51, 0.87, 14.45], [4.5, 0.87, 14.45], [3.0, 3.46, 14.45], [3.0, 5.2, 15.07], [6.01, 3.47, 16.31], [3.0, 1.73, 16.61], [0.0, 0.0, 16.91], [0.0, 3.47, 18.15], [4.5, 2.6, 18.78], [1.51, 2.6, 18.78], [3.0, 0.01, 18.78], [0.0, 0.0, 19.47], [3.0, 1.73, 20.87], [1.51, 4.34, 21.56], [4.5, 4.34, 21.56], [0.0, 1.73, 21.56], [6.0, 3.48, 22.18], [3.41, 1.4, 23.6], [5.88, 10.29, 23.72], [5.96, 3.77, 23.99], [2.92, 1.62, 25.37], [1.11, 1.44, 25.55], [3.85, 0.45, 26.56], [3.33, 3.33, 25.83], [0.0, 3.71, 26.45], [6.0, 10.4, 6.76], [1.67, 7.42, 7.36], [4.75, 8.14, 7.37], [2.59, 0.05, 7.34], [6.01, 6.93, 7.98], [0.01, 10.39, 9.2], [3.0, 8.68, 9.41], [0.01, 6.9, 9.82], [0.0, 0.0, 11.04], [4.5, 9.53, 11.66], [1.51, 9.53, 11.66], [3.0, 6.94, 11.66], [0.0, 6.94, 12.36], [3.0, 8.67, 13.75], [4.51, 6.07, 14.45], [1.5, 6.07, 14.45], [0.0, 8.66, 14.45], [0.0, 10.4, 15.07], [3.0, 8.67, 16.31], [0.0, 6.94, 16.61], [3.0, 5.2, 16.91], [3.0, 8.67, 18.15], [1.5, 7.8, 18.78], [4.51, 7.8, 18.78], [0.0, 5.21, 18.78], [3.0, 5.2, 19.47], [6.01, 6.94, 20.87], [4.51, 9.54, 21.56], [1.5, 9.54, 21.56], [3.0, 6.93, 21.56], [3.0, 8.67, 22.2], [5.84, 7.25, 23.34], [3.1, 5.15, 23.77], [3.02, 8.65, 24.05], [6.0, 7.0, 25.16], [4.49, 6.18, 25.84], [1.45, 5.99, 25.67], [0.24, 8.66, 25.9], [2.9, 8.25, 26.53], [1.18, 0.73, 39.07], [2.71, 3.28, 39.05], [5.66, 3.28, 39.05], [4.18, 0.72, 39.32], [4.18, 4.17, 36.71], [2.72, 1.54, 36.73], [5.64, 1.54, 36.72], [1.18, 4.12, 36.71], [1.18, 0.71, 34.32], [2.67, 3.26, 34.32], [5.69, 3.26, 34.32], [4.18, 0.69, 34.32], [4.16, 4.14, 31.94], [2.72, 1.52, 31.9], [5.68, 1.5, 31.98], [1.18, 4.1, 31.89], [1.17, 0.7, 29.45], [2.68, 3.19, 29.51], [5.59, 3.1, 29.68], [4.16, 0.65, 28.73], [1.18, 5.93, 39.07], [2.71, 8.49, 39.05], [5.66, 8.49, 39.05], [4.18, 5.92, 39.32], [4.18, 9.37, 36.71], [2.72, 6.74, 36.73], [5.64, 6.74, 36.72], [1.18, 9.32, 36.71], [1.18, 5.91, 34.32], [2.67, 8.47, 34.32], [5.69, 8.46, 34.32], [4.18, 5.89, 34.32], [4.21, 9.36, 31.99], [2.71, 6.74, 31.94], [5.65, 6.76, 31.91], [1.15, 9.36, 31.93], [1.21, 5.96, 29.55], [2.73, 8.58, 29.73], [5.66, 8.53, 29.5], [4.2, 5.88, 29.41]], "relaxed_positions_A": [[3.0, 5.2, 6.76], [4.67, 2.22, 7.36], [1.75, 2.94, 7.37], [5.59, 5.25, 7.34], [3.0, 1.73, 7.98], [3.01, 5.19, 9.2], [6.0, 3.48, 9.41], [3.01, 1.7, 9.82], [3.0, 5.2, 11.04], [1.5, 4.33, 11.66], [4.51, 4.33, 11.66], [0.0, 1.74, 11.66], [3.0, 1.73, 12.36], [6.01, 3.47, 13.75], [1.51, 0.87, 14.45], [4.5, 0.87, 14.45], [3.0, 3.46, 14.45], [3.0, 5.2, 15.07], [6.01, 3.47, 16.31], [3.0, 1.73, 16.61], [0.0, 0.0, 16.91], [0.0, 3.47, 18.15], [4.5, 2.6, 18.78], [1.51, 2.6, 18.78], [3.0, 0.01, 18.78], [0.0, 0.0, 19.47], [3.0, 1.73, 20.87], [1.51, 4.34, 21.56], [4.5, 4.34, 21.56], [0.0, 1.73, 21.56], [6.0, 3.48, 22.17], [3.41, 1.42, 23.6], [5.89, 10.3, 23.72], [5.94, 3.77, 23.98], [2.92, 1.62, 25.38], [1.1, 1.44, 25.55], [3.85, 0.45, 26.59], [3.3, 3.34, 25.85], [0.03, 3.73, 26.45], [6.0, 10.4, 6.76], [1.67, 7.42, 7.36], [4.75, 8.14, 7.37], [2.59, 0.05, 7.34], [6.01, 6.93, 7.98], [0.01, 10.39, 9.2], [3.0, 8.68, 9.41], [0.01, 6.9, 9.82], [0.0, 0.0, 11.04], [4.5, 9.53, 11.66], [1.51, 9.53, 11.66], [3.0, 6.94, 11.66], [0.0, 6.94, 12.36], [3.0, 8.67, 13.75], [4.51, 6.07, 14.45], [1.5, 6.07, 14.45], [0.0, 8.66, 14.45], [0.0, 10.4, 15.07], [3.0, 8.67, 16.31], [0.0, 6.94, 16.61], [3.0, 5.2, 16.91], [3.0, 8.67, 18.15], [1.5, 7.8, 18.78], [4.51, 7.8, 18.78], [0.0, 5.21, 18.78], [3.0, 5.2, 19.47], [6.01, 6.94, 20.87], [4.51, 9.54, 21.56], [1.5, 9.54, 21.56], [3.0, 6.93, 21.56], [3.0, 8.67, 22.2], [5.85, 7.28, 23.35], [3.11, 5.14, 23.76], [3.02, 8.68, 24.04], [6.0, 7.01, 25.16], [4.5, 6.17, 25.83], [1.46, 6.0, 25.68], [0.21, 8.65, 25.93], [2.92, 8.22, 26.52], [1.18, 0.73, 39.11], [2.71, 3.28, 39.09], [5.66, 3.28, 39.09], [4.18, 0.72, 39.36], [4.18, 4.17, 36.75], [2.72, 1.54, 36.77], [5.64, 1.54, 36.76], [1.18, 4.12, 36.75], [1.18, 0.71, 34.36], [2.68, 3.26, 34.36], [5.69, 3.26, 34.36], [4.18, 0.69, 34.36], [4.16, 4.11, 31.96], [2.73, 1.53, 31.92], [5.69, 1.52, 32.01], [1.18, 4.12, 31.87], [1.19, 0.69, 29.46], [2.68, 3.19, 29.5], [5.58, 3.08, 29.67], [4.16, 0.64, 28.71], [1.18, 5.93, 39.11], [2.71, 8.48, 39.09], [5.66, 8.48, 39.09], [4.18, 5.92, 39.36], [4.18, 9.37, 36.75], [2.72, 6.74, 36.77], [5.64, 6.74, 36.76], [1.18, 9.32, 36.75], [1.18, 5.91, 34.36], [2.68, 8.46, 34.36], [5.69, 8.46, 34.36], [4.18, 5.89, 34.36], [4.21, 9.34, 32.01], [2.71, 6.74, 31.97], [5.65, 6.75, 31.93], [1.15, 9.37, 31.93], [1.2, 5.99, 29.55], [2.74, 8.57, 29.73], [5.64, 8.54, 29.49], [4.19, 5.86, 29.49]], "largest_force_eV_per_A": 0.062}, "notes_on_the_results": {"known_limit": "Against measurements of liquid metals on crystals with a gap, this method's works of separation did worse than predicting no change. They are those of ideal, clean faces, and can be many times the measured ones, above all on diamond, SiC and nitrides. Our DFT code often warns that a k-mesh, which is shifted off Γ, lacks the crystal's symmetry. For 107 bulk crystals with that warning, the HSE06 gaps were within 0.1 eV of VASP's. Its effect on the slabs is untested. "}, "run_times": ["structure search with the learned potential PET-MAD and D3 (118 atoms): 317 s on 16 vCPUs (AMD EPYC).", "r²SCAN+rVV10 potentials and edges of a bulk crystal in our DFT code (13 atoms): 6 s on 16 vCPUs (AMD EPYC).", "HSE06 band edges of a bulk crystal in our DFT code (13 atoms): 11 s on 16 vCPUs (AMD EPYC).", "r²SCAN+rVV10 relaxation of a slab in our DFT code, 3 runs (40 to 118 atoms): 52 to 579 s each on 16 vCPUs (Intel Xeon).", "r²SCAN+rVV10 single point of a slab in our DFT code, 3 runs (40 to 118 atoms): 72 to 953 s each on 16 vCPUs (Intel Xeon)."]}